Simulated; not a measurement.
{"formula": "Nb12Bi3Sb", "space_group": "Pmmm", "property": "orbital make-up of the electronic states", "method": {"name": "r²SCAN, with Löwdin's projections of the states", "program": "our DFT code", "known_error": "In our tests on 61 crystals, our DFT code and VASP agreed within 0.05 eV on a centre and 1 point on a share nine times in ten, but another choice of orbitals often changes a share by 10 to 60% of itself, and typically moves a centre by 0.1 eV, or by 0.3 for an early metal's d and 0.7 for a metal's p."}, "notes": ["Our DFT code projects the states on free atoms' orbitals, made orthogonal by Löwdin's method, and our own script averages over energy, so counts and shares are approximate.", "A shell's centre is the mean energy of the middle 80% of its filled states, over all its element's atoms, and its marks are the means around their 10% and 90% points. Its count includes its share of the bonds, so a formally empty shell has one too.", "Energies are from the Fermi level, and states are counted down to −17 eV. A shell may have gaps between its marks, so its centre is a mean and needn't be a level. Weight in a distant band can pull a mark far out, and the centre too.", "Densities of states are of both spins, and are converged to about 5%, except beside narrow peaks and in dips. Those at the Fermi level are averaged over about 0.1 eV, so beside a steep edge they take in its tail.", "The rest of the states lies in shells that aren't named, such as most elements' outer s, or in no orbital, as between the atoms. Most metals' empty p shells aren't projected on, so their neighbours' counts and shares take in part of that weight.", "These states are calculated without spin–orbit coupling, which would split Bi 6p and Sb 5p."], "structure": {"cell": {"a": 5.335, "b": 5.335, "c": 10.673}, "sites": [["Nb", "2m", 0, 0.2498, 0], ["Nb", "2n", 0, 0.2529, 0.5], ["Nb", "2s", 0.5, 0, 0.1253], ["Nb", "2s", 0.5, 0, 0.3767], ["Nb", "4x", 0.2518, 0.5, 0.2531], ["Bi", "1f", 0.5, 0.5, 0], ["Bi", "2q", 0, 0, 0.2503], ["Sb", "1h", 0.5, 0.5, 0.5]], "relaxed_in": "r²SCAN", "starting_structure": "a guess, made by putting other elements into another crystal's structure, and relaxing or resizing it with learned potentials"}, "values": {"filled_shells": {"Nb 4d": {"electrons_per_atom": 4.4, "centre_eV": -1.89, "lower_mark_eV": -4.5, "upper_mark_eV": -0.4}, "Bi 6s": {"electrons_per_atom": 1.4, "centre_eV": -12.16, "lower_mark_eV": -12.5, "upper_mark_eV": -10.1}, "Bi 6p": {"electrons_per_atom": 3.3, "centre_eV": -4.16, "lower_mark_eV": -5.5, "upper_mark_eV": -1.7}, "Sb 5s": {"electrons_per_atom": 1.3, "centre_eV": -10.65, "lower_mark_eV": -10.8, "upper_mark_eV": -8.4}, "Sb 5p": {"electrons_per_atom": 3.3, "centre_eV": -4.24, "lower_mark_eV": -5.5, "upper_mark_eV": -1.8}}, "states_at_the_fermi_level_per_eV_per_atom": 0.32, "mean_states_per_eV_per_atom_in_ranges_from_the_fermi_level": {"−1.5 to 0 eV": 1.03, "−0.3 to 0 eV": 0.64, "0 to 0.3 eV": 0.28, "0 to 1.5 eV": 0.49}, "shares_at_the_fermi_level_percent": {"Nb 4d": 93, "Bi 6p": 1, "the rest": 5}, "states_at_the_fermi_level_per_eV_per_atom_of_its_element": {"Nb 4d": 0.39, "Bi 6s": 0.004, "Bi 6p": 0.02, "Sb 5s": 0.004, "Sb 5p": 0.022}}, "ground_state": {"method": "r²SCAN", "program": "our DFT code", "energy_above_hull_meV_per_atom": 1, "magnetic_order": "none"}, "notes_on_the_results": {"notes": ["Within 1.5 eV of the Fermi level the density of states, per eV and atom and averaged over about 0.1 eV, is highest (1.50) at −0.90 eV. It stays above half of that from −1.13 to −0.18 eV. Within 1.5 eV of the Fermi level it is lowest (0.27) at +0.05 eV."]}, "run_times": {"this_property": ["Our DFT code, r²SCAN single point with density of states (16 atoms, 196 k-points, 864-point k-mesh for the density of states): 58 s on 16 vCPUs (AMD EPYC)."]}}